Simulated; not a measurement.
{"formula": "PbIrCl6", "space_group": "P-1", "property": "altermagnetism and spin splitting", "method": {"name": "r²SCAN+rVV10", "program": "dft", "known_error": "Its classing of a given order agreed with a second analysis for all 137 antiferromagnets in our tests, so it is as sure as the calculated order and structure."}, "notes": ["These values belong to the calculated collinear order, which may well not be the real one, and another order would have others.", "The values leave out spin–orbit coupling.", "The remaining notes are on the crystal's structure and ground state.", "The ground state's band edges weren't searched for again with spin–orbit coupling, so its gap with that may be too wide. The ground state's two gaps alone don't show whether spin–orbit coupling has inverted the bands.", "Without a U, the gap in r²SCAN+rVV10 of a compound with moments on an open d shell can be several times too narrow.", "The magnetic orders were compared without spin–orbit coupling, which is strong on Ir, and can change which is lowest.", "r²SCAN+rVV10 can choose the wrong magnetic order, or give one to a crystal that really has none."], "caution": "The crystal's structure or ground state is in some doubt; see the notes after the results.", "structure": {"cell": {"a": 6.235, "b": 6.3, "c": 10.225, "alpha": 88.15, "beta": 87.53, "gamma": 82.96}, "sites": [["Pb", "2i", 0.0687, 0.4821, 0.7585], ["Ir", "1a", 0, 0, 0], ["Ir", "1h", 0.5, 0.5, 0.5], ["Cl", "2i", 0.0991, 0.0516, 0.2115], ["Cl", "2i", 0.1641, 0.6991, 0.4885], ["Cl", "2i", 0.2059, 0.6625, 0.007], ["Cl", "2i", 0.3002, 0.1462, 0.9152], ["Cl", "2i", 0.3405, 0.2028, 0.5696], ["Cl", "2i", 0.4958, 0.402, 0.2802]], "relaxed_in": "r²SCAN+rVV10", "starting_structure": "a guess, made by putting other elements into another crystal's structure, and relaxing or resizing it with learned potentials"}, "values": {"is_altermagnet": false, "largest_spin_moment_within_a_sphere_μB": 0.48, "best_other_order_less_best_altermagnet_meV_per_magnetic_atom": -11}, "ground_state": {"method": "r²SCAN+rVV10", "program": "dft", "energy_above_hull_meV_per_atom": 0, "magnetic_order": "antiferromagnetic", "kind_of_order_is_decided_in_this_method": false}, "notes_on_the_results": {"notes": ["In the calculated order, spins are opposed in all of the Ir1–Ir1 pairs at 6.24 Å and in all of the Ir2–Ir2 pairs at 6.24 Å. An element's sites are numbered as they come in the structure. The real crystal's pattern can be another.", "It isn't an altermagnet, since a translation takes one spin's atoms to the other's, which makes the two spins' bands the same at every k-point. Of the orders that were searched, the best altermagnet lies 11 meV per Ir higher. That compares the best order of each sort on the structure and k-points of the search's rougher runs, and so leaves out what each gains by relaxing.", "The remaining notes are on the crystal's structure and ground state.", "The crystal's relaxation began in space group C2/c with 16 atoms in the primitive cell, and didn't keep that symmetry.", "The magnetic order is undecided, since the lowest states are too close to rank with confidence.", "Spin–orbit coupling takes the ground state's largest spin moment from 0.48 to 0.29 μB."]}}